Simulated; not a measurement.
{"reaction": "MoF6 + PH3 → Mo(PH2)F5 + HF", "what": "Protolysis in the gas: the PH2 of PH3 takes the place of F on Mo, and that leaves with its H.", "about": "One reaction of two uncharged molecules in the gas. The first is a precursor for atomic layer or chemical vapour deposition, a fragment of one or the product of its earlier exchanges, and the other a co-reactant, etchant, by-product or radical that it may meet. Such reactions run where doses overlap, and are only analogues of those on a surface. The reaction was listed by rule, so the same pair may react faster in another way, and its molecules may never have been made. Each is taken as a monomer, though some, such as BH3 and many of Al's, dimerise. Formulas show which atoms are joined, and no multiple bonds.", "method": {"program": "PySCF 2.15.1, in Gaussian basis sets with density fitting. Elements beyond Kr have scalar-relativistic core potentials, and lighter ones no relativity.", "search": "The learned potential OrbMol-v2 searched each molecule's shapes, conformers and spins. It sought the path from random guesses with the bonds half made, and by drawing the free molecules together, and followed each saddle down on both sides. Isomers of one complex are taken to interconvert freely.", "structures": "The lowest few forms of each molecule and the lowest path's saddles were relaxed in ωB97X-D3(BJ), in def2-TZVP with def2-SVP on C and H. So were that path's intermediates, and the reactants' complex and the deepest one where the potential binds them by over 34 kJ/mol, in one whole spin. That functional also gave the harmonic vibrations (by finite differences), the dipoles, the Mayer bond orders and the Hirshfeld charges, whose free atoms are spherical, spin-restricted Hartree–Fock ones.", "energies": "Single points on those structures in def2-TZVPD, with no counterpoise correction. ωB97M-V is the main method, and each molecule has the spin that is lowest in it. Open shells are unrestricted, and so is a singlet saddle, pair's complex or molecule with a partly filled d shell, where ωB97X-D3(BJ) finds that lower. Those states were tested for stability only in that functional, from which the others start. The d⁰ molecules of Cr, Ru and Os were tested too, unless a doubt says otherwise, but are taken as open shells only where all four functionals prefer that by 8 kJ/mol or more, since exact exchange favours it. Other singlet molecules are restricted and untested. r²SCAN has no exact exchange, and usually puts barriers too low. Spin–orbit coupling is left out, but for the levels of free O, OH and halogen atoms, which are from separate first-order PBE0 runs in our DFT code.", "CCSD(T)": "On restricted Hartree–Fock orbitals with a frozen core, in def2-TZVPP, plus MP2's change on going to def2-QZVPP. It isn't extrapolated to a complete basis. Transition metals' outer s and p shells, and the d shells of Ga to Br and In to I, are correlated in these valence bases with no counterpoise correction, which overbinds their saddles and complexes (by up to 26 kJ/mol, or 39%, in a few tests in MP2).", "thermal_terms": "Ideal gases at 1 bar, of rigid rotors with unscaled harmonic vibrations, each in one conformer. The entropy of modes under about 100 cm⁻¹ is damped by Grimme's formula. All the methods share these terms.", "rates": "Transition-state theory from the free reactants over each saddle, with Eckart's tunnelling. That is in series with their meeting, as hard spheres 5 Å across, and with the products' parting, by detailed balance with such a meeting (or for a single product, with its falling apart at kT/h). They're forward rates, in the limit of high pressure, with any complex in a steady state. An error of 10 kJ/mol changes one eightfold at 300 °C. The shared entropies' error can be tenfold too, and isn't in the spread."}, "known_errors": ["Against measurements on small molecules, ωB97M-V missed three of our five marks. Its reaction enthalpies are off by 7 kJ/mol on average (8%) in 27 cases with no transition metal, which passed, and by 20 (24%) in 14 with one, which missed. Its 16 rates of abstraction are off threefold on average, which passed. Its 12 other rates are off twentyfold, and their changes between like cases by 106%, which missed. The worst are its only two of transition metals: Ti(NMe2)4 with NH3 is ten million times too slow, for no known reason, and Fe(CO)4 with H2, which changes spin, 20,000 times too fast. Its 20 activation energies are off by 7 kJ/mol (42%), which missed. In that order CCSD(T), which lacks that Ti case, is off by 6%, 16%, elevenfold, eightfold and 21%. Four more cases have no calculated rate. Nearly all the rates are of silanes and germanes, and none is of Mo, W, Ru, Rh or Ir, nor of an exchange between centres, a silylation, an addition to an oxo or a transfer of O.", "In 47 random cases with a rate, most of them small, a separate search from other random starts gave one over ten times higher in 1 (2%), by 300,000 times, and over ten times lower in 2.", "DFT refines only the potential's lowest saddle for a stage, unless that fails. "], "molecules": {"MoF6": {"spin": "singlet", "reacting_bonds": ["Mo–F 1.82 Å, order 0.97"], "charges_e": ["Mo +1.15"], "dipole_D": 0.0, "symmetry_number": 24}, "PH3": {"spin": "singlet", "reacting_bonds": ["H–P 1.42 Å, order 0.98"], "dipole_D": 0.72, "symmetry_number": 3}, "Mo(PH2)F5": {"spin": "singlet", "reacting_bonds": ["Mo–P 2.45 Å, order 1.11"], "charges_e": ["Mo +0.99"], "dipole_D": 2.41, "symmetry_number": 1}, "HF": {"spin": "singlet", "reacting_bonds": ["H–F 0.93 Å, order 0.97"], "dipole_D": 1.9, "symmetry_number": 1}}, "reaction_enthalpy_at_298_K_kJ_mol": {"ωB97M-V": 82.8, "PW6B95-D3(BJ)": 73.6, "PBE0-D3(BJ)": 75.3, "r²SCAN-D4": 101.0, "CCSD(T)": 69.5, "range": "31.5 kJ/mol, 39% of their mean size", "signs": "agree"}, "of_which_zero_point_kJ_mol": 3.5, "reaction_entropy_at_298_K_J_mol_K": 14.1, "ωB97M-V_reaction_free_energy_at_1_bar_kJ_mol": {"100 °C": 77.5, "200 °C": 75.9, "300 °C": 74.0, "400 °C": 72.0}, "paths": [{"whole_spin": "singlet", "tries": 192, "path": "The lowest found. A lower one may exist.", "stages": [{"saddle_between": "the reactants' complex and the products' complex, by descents in DFT", "imaginary_mode_cm-1": "1176i", "enthalpy_over_the_free_reactants_at_298_K_kJ_mol": {"ωB97M-V": 129.2, "PW6B95-D3(BJ)": 120.3, "PBE0-D3(BJ)": 116.7, "r²SCAN-D4": 120.7, "CCSD(T)": 126.3, "range": "12.5 kJ/mol, 10% of their mean size", "signs": "agree"}, "of_which_zero_point_kJ_mol": 2.6, "entropy_at_298_K_J_mol_K": -142.9, "parting": ["Mo–F 2.15 Å, order 0.50", "H–P 1.60 Å, order 0.60"], "forming": ["Mo–P 2.52 Å, order 0.96", "H–F 1.23 Å, order 0.35"], "charge_on_the_first_reactants_atoms_e": -0.28, "structure_Å": "Mo 0.00 0.00 0.00; F -1.75 -0.24 -0.50; F 0.54 -1.59 0.73; F 0.12 -1.41 -1.61; F 0.22 1.83 0.29; F -0.74 0.23 1.66; F 1.78 0.18 -0.46; P -0.15 0.99 -2.31; H 0.87 1.93 -2.52; H -1.34 1.72 -2.45; H -0.01 -0.58 -2.51"}]}], "rates": {"°C": [100, 200, 300, 400], "log10_rate_constant_cm3_per_molecule_and_s": {"ωB97M-V": [-31.5, -27.7, -25.1, -23.2], "PW6B95-D3(BJ)": [-30.3, -26.7, -24.3, -22.5], "PBE0-D3(BJ)": [-29.8, -26.3, -23.9, -22.2], "r²SCAN-D4": [-30.4, -26.7, -24.3, -22.5], "CCSD(T)": [-31.1, -27.3, -24.8, -23.0], "range": [1.7, 1.4, 1.2, 1.0]}, "ωB97M-V_log10_chance_per_collision": [-22.1, -18.3, -15.8, -13.9], "ωB97M-V_limited_at_300_°C_by": "a saddle", "ωB97M-V_tunnelling_factor_at_the_highest_saddle": [2.7, 1.8, 1.5, 1.3]}, "run_times": ["search over shapes, conformers and spins, with the learned potential OrbMol-v2, 4 runs (2 to 9 atoms): 12 to 33 s each on 4 vCPUs (AMD EPYC, Intel Xeon).", "ωB97X-D3(BJ) relaxations and vibrations, and single points in four functionals, in PySCF, 2 runs (7 to 9 atoms): 222 to 911 s each on 8 vCPUs (AMD EPYC, Intel Xeon).", "ωB97X-D3(BJ) relaxations and vibrations, and single points in four functionals, in PySCF, 2 runs (2 to 4 atoms): 10 to 21 s each on 4 vCPUs (AMD EPYC).", "search for a reaction's path, with the learned potential OrbMol-v2, 2 runs (11 atoms): 163 to 366 s each on 16 vCPUs (AMD EPYC, Intel Xeon).", "ωB97X-D3(BJ) saddle search and vibrations, and single points in four functionals, in PySCF (11 atoms): 2,416 s on 8 vCPUs (AMD EPYC).", "CCSD(T) in a triple-zeta basis, and MP2 in that and a quadruple-zeta one, in PySCF, 3 runs (7 to 11 atoms): 585 to 3,755 s each on 16 vCPUs (AMD EPYC).", "CCSD(T) in a triple-zeta basis, and MP2 in that and a quadruple-zeta one, in PySCF, 2 runs (2 to 4 atoms): 4 to 7 s each on 4 vCPUs (AMD EPYC)."]}